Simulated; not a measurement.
{"reaction": "Pt(MeCp)(CH3)3 + TiCl4 → Pt(MeCp)(CH3)2Cl + Ti(CH3)Cl3", "what": "Exchange of ligands in the gas: CH3 on Pt changes places with Cl on the Ti of TiCl4.", "abbreviations": {"MeCp": "methylcyclopentadienyl, C6H7"}, "about": "One reaction of two uncharged molecules in the gas. The first is a precursor for atomic layer or chemical vapour deposition, a fragment of one or the product of its earlier exchanges, and the other a co-reactant, etchant, by-product or radical that it may meet. Such reactions run where doses overlap, and are only analogues of those on a surface. The reaction was listed by rule, so the same pair may react faster in another way, and its molecules may never have been made. Each is taken as a monomer, though some, such as BH3 and many of Al's, dimerise. Formulas show which atoms are joined, and no multiple bonds.", "method": {"program": "PySCF 2.15.1, in Gaussian basis sets with density fitting. Elements beyond Kr have scalar-relativistic core potentials, and lighter ones no relativity.", "search": "The learned potential OrbMol-v2 searched each molecule's shapes, conformers and spins. It sought the path from random guesses with the bonds half made, and by drawing the free molecules together, and followed each saddle down on both sides. Isomers of one complex are taken to interconvert freely.", "structures": "The lowest few forms of each molecule and the lowest path's saddles were relaxed in ωB97X-D3(BJ), in def2-TZVP with def2-SVP on C and H. So were that path's intermediates, and the reactants' complex and the deepest one where the potential binds them by over 34 kJ/mol, in one whole spin. That functional also gave the harmonic vibrations (by finite differences), the dipoles, the Mayer bond orders and the Hirshfeld charges, whose free atoms are spherical, spin-restricted Hartree–Fock ones.", "energies": "Single points on those structures in def2-TZVPD, with no counterpoise correction. ωB97M-V is the main method, and each molecule has the spin that is lowest in it. Open shells are unrestricted, and so is a singlet saddle, pair's complex or molecule with a partly filled d shell, where ωB97X-D3(BJ) finds that lower. Those states were tested for stability only in that functional, from which the others start. The d⁰ molecules of Cr, Ru and Os were tested too, unless a doubt says otherwise, but are taken as open shells only where all four functionals prefer that by 8 kJ/mol or more, since exact exchange favours it. Other singlet molecules are restricted and untested. r²SCAN has no exact exchange, and usually puts barriers too low. Spin–orbit coupling is left out, but for the levels of free O, OH and halogen atoms, which are from separate first-order PBE0 runs in our DFT code.", "thermal_terms": "Ideal gases at 1 bar, of rigid rotors with unscaled harmonic vibrations, each in one conformer. The entropy of modes under about 100 cm⁻¹ is damped by Grimme's formula. All the methods share these terms.", "rates": "Transition-state theory from the free reactants over each saddle, with Eckart's tunnelling. That is in series with their meeting, as hard spheres 5 Å across, and with the products' parting, by detailed balance with such a meeting (or for a single product, with its falling apart at kT/h). They're forward rates, in the limit of high pressure, with any complex in a steady state. An error of 10 kJ/mol changes one eightfold at 300 °C. The shared entropies' error can be tenfold too, and isn't in the spread."}, "known_errors": ["Against measurements on small molecules, ωB97M-V missed three of our five marks. Its reaction enthalpies are off by 7 kJ/mol on average (8%) in 27 cases with no transition metal, which passed, and by 20 (24%) in 14 with one, which missed. Its 16 rates of abstraction are off threefold on average, which passed. Its 12 other rates are off twentyfold, and their changes between like cases by 106%, which missed. The worst are its only two of transition metals: Ti(NMe2)4 with NH3 is ten million times too slow, for no known reason, and Fe(CO)4 with H2, which changes spin, 20,000 times too fast. Its 20 activation energies are off by 7 kJ/mol (42%), which missed. In that order CCSD(T), which lacks that Ti case, is off by 6%, 16%, elevenfold, eightfold and 21%. Four more cases have no calculated rate. Nearly all the rates are of silanes and germanes, and none is of Mo, W, Ru, Rh or Ir, nor of an exchange between centres, a silylation, an addition to an oxo or a transfer of O.", "In 47 random cases with a rate, most of them small, a separate search from other random starts gave one over ten times higher in 1 (2%), by 300,000 times, and over ten times lower in 2.", "DFT refines only the potential's lowest saddle for a stage, unless that fails. "], "molecules": {"Pt(MeCp)(CH3)3": {"spin": "singlet", "reacting_bonds": ["Pt–C 2.05 Å, order 0.95"], "charges_e": ["Pt +0.49"], "dipole_D": 1.75, "symmetry_number": 1}, "TiCl4": {"spin": "singlet", "reacting_bonds": ["Ti–Cl 2.16 Å, order 1.20"], "dipole_D": 0.0, "symmetry_number": 12}, "Pt(MeCp)(CH3)2Cl": {"spin": "singlet", "reacting_bonds": ["Pt–Cl 2.32 Å, order 0.79"], "charges_e": ["Pt +0.49"], "dipole_D": 5.04, "symmetry_number": 1}, "Ti(CH3)Cl3": {"spin": "singlet", "reacting_bonds": ["Ti–C 2.01 Å, order 1.20"], "dipole_D": 1.74, "symmetry_number": 3}}, "reaction_enthalpy_at_298_K_kJ_mol": {"ωB97M-V": 73.2, "PW6B95-D3(BJ)": 79.0, "PBE0-D3(BJ)": 80.0, "r²SCAN-D4": 86.9, "range": "13.7 kJ/mol, 17% of their mean size", "signs": "agree"}, "of_which_zero_point_kJ_mol": -4.0, "reaction_entropy_at_298_K_J_mol_K": 15.1, "ωB97M-V_reaction_free_energy_at_1_bar_kJ_mol": {"100 °C": 67.2, "200 °C": 65.0, "300 °C": 62.6, "400 °C": 60.1}, "paths": [{"whole_spin": "singlet", "tries": 192, "path": "The lowest found. A lower one may exist.", "stages": [{"imaginary_mode_cm-1": "152i", "enthalpy_over_the_free_reactants_at_298_K_kJ_mol": {"ωB97M-V": 152.4, "PBE0-D3(BJ)": 158.2, "r²SCAN-D4": 164.1, "range": "11.7 kJ/mol, 7% of their mean size", "signs": "agree"}, "of_which_zero_point_kJ_mol": 2.6, "entropy_at_298_K_J_mol_K": -197.8, "parting": ["Pt–C 2.86 Å, order 0.14", "Ti–Cl 2.35 Å, order 0.82"], "forming": ["Pt–Cl 2.76 Å, order 0.29", "Ti–C 2.13 Å, order 1.01"], "other_bonds_between_the_two": ["H–Ti 2.30 Å, order 0.12"], "charge_on_the_first_reactants_atoms_e": 0.49, "structure_Å": "Pt 0.00 0.00 0.00; C 0.25 0.70 -1.90; H 0.34 -0.13 -2.61; H 1.17 1.30 -1.91; H -0.61 1.33 -2.19; C -1.28 -1.31 -0.92; H -0.70 -2.08 -1.45; H -1.88 -1.79 -0.13; H -1.94 -0.79 -1.63; C 2.31 -1.31 -1.07; H 3.14 -2.04 -1.16; H 2.57 -0.45 -1.69; H 1.42 -1.83 -1.43; C -2.49 1.96 -0.19; H -3.03 2.75 0.37; H -2.16 2.40 -1.14; H -3.20 1.15 -0.39; C -1.33 1.48 0.63; C -1.46 0.66 1.85; H -2.35 0.09 2.11; C -0.24 0.63 2.47; H 0.05 0.01 3.32; C 0.69 1.50 1.74; H 1.73 1.67 2.01; C -0.01 2.12 0.71; H 0.38 2.87 0.01; Ti 2.89 -1.27 0.98; Cl 0.80 -2.31 1.27; Cl 4.00 0.60 0.43; Cl 2.72 -0.59 3.16; Cl 4.33 -2.90 1.11"}], "lowest_complexes_found": [{"what": "the products' complex", "enthalpy_over_the_free_reactants_at_298_K_kJ_mol": {"ωB97M-V": 24.5, "PBE0-D3(BJ)": 34.3, "r²SCAN-D4": 48.5, "range": "24.0 kJ/mol, 67% of their mean size", "signs": "agree"}, "entropy_at_298_K_J_mol_K": -179.8, "parting": ["Pt–C 6.01 Å, order 0.00", "Ti–Cl 2.67 Å, order 0.39"], "forming": ["Pt–Cl 2.34 Å, order 0.61", "Ti–C 2.05 Å, order 1.22"], "charge_on_the_first_reactants_atoms_e": 0.3}]}], "rates": {"°C": [100, 200, 300, 400], "log10_rate_constant_cm3_per_molecule_and_s": {"ωB97M-V": [-38.1, -33.4, -30.3, -28.1], "PBE0-D3(BJ)": [-38.9, -34.0, -30.8, -28.5], "r²SCAN-D4": [-39.7, -34.7, -31.3, -29.0], "range": [1.6, 1.3, 1.0, 0.9]}, "ωB97M-V_log10_chance_per_collision": [-28.4, -23.7, -20.7, -18.5], "ωB97M-V_limited_at_300_°C_by": "a saddle", "ωB97M-V_tunnelling_factor_at_the_highest_saddle": [1.0, 1.0, 1.0, 1.0]}, "doubts": ["Some of these results are doubtful; see the notes after them."], "notes_on_the_results": {"doubts": ["The singlet saddle didn't converge in PW6B95-D3(BJ).", "A complex didn't converge in PW6B95-D3(BJ)."]}, "run_times": ["search over shapes, conformers and spins, with the learned potential OrbMol-v2 (26 atoms): 144 s on 16 vCPUs (AMD EPYC).", "ωB97X-D3(BJ) relaxations and vibrations, and single points in four functionals, in PySCF, 4 runs (5 to 26 atoms): 186 to 3,207 s each on 8 vCPUs (AMD EPYC, Intel Xeon).", "search over shapes, conformers and spins, with the learned potential OrbMol-v2, 3 runs (5 to 23 atoms): 18 to 186 s each on 4 vCPUs (AMD EPYC, Intel Xeon).", "search for a reaction's path, with the learned potential OrbMol-v2, 2 runs (31 atoms): 2,446 to 2,641 s each on 16 vCPUs (AMD EPYC).", "ωB97X-D3(BJ) saddle search and vibrations, and single points in four functionals, in PySCF (31 atoms): 9,831 s on 32 vCPUs (Intel Xeon).", "ωB97X-D3(BJ) relaxation of a complex, its vibrations, and single points in four functionals, in PySCF (31 atoms): 9,529 s on 32 vCPUs (Intel Xeon)."]}